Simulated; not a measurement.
{"formula": "Cs2KThAt6", "space_group": "P4/mmm", "property": "magnetic ground state among collinear orders", "method": {"name": "r²SCAN+rVV10", "program": "dft", "known_error": "On metals with no moment on V to Ni or in an f shell in our tests, it told rightly whether a magnet has a net moment or is an antiferromagnet in 4 of 7, gave moments to 7 of 18 that have no magnetic order, and made weak magnets' moments several times too large."}, "notes": ["The moments are spins alone, and a site's is that within a sphere whose radius is about 0.4 of its atom's shortest bond.", "A label such as Th1 counts that element's sites, in the structure's order.", "The values with spin–orbit coupling rest on a further run, with no atom moved and the spins started along c. All the others leave it out.", "The polarisation is averaged over about 0.1 eV.", "Nearly all the compounds of At from which the hull is built are copies of like elements' compounds, so a missing competing phase is likelier than usual.", "Spin–orbit coupling, left out unless a result names it, is strong in At. In our r²SCAN tests it raised four astatides' formation energies by 0.2 eV per At atom, lowered KAtF₄'s by as much, and narrowed the astatides' gaps by up to 0.9 eV.", "r²SCAN+rVV10 can give a metal moments that are too large, or that the real one lacks, and can choose the wrong order."], "caution": "Some of these results are doubtful; see the notes after them.", "structure": {"cell": {"a": 9.21, "c": 13.007}, "sites": [["Cs", "4i", 0, 0.5, 0.2321], ["K", "1a", 0, 0, 0], ["K", "1d", 0.5, 0.5, 0.5], ["Th", "1b", 0, 0, 0.5], ["Th", "1c", 0.5, 0.5, 0], ["At", "2g", 0, 0, 0.2556], ["At", "2h", 0.5, 0.5, 0.2437], ["At", "4j", 0.2549, 0.2549, 0], ["At", "4k", 0.2435, 0.2435, 0.5]], "relaxed_in": "r²SCAN+rVV10", "starting_structure": "a guess, made by putting other elements into another crystal's structure, with its cell estimated from like compounds, by learned potentials and a fit to DFT's volumes"}, "values": {"magnetic_order": "ferromagnetic", "kind_of_order_is_decided_in_this_method": false, "net_moment_μB_per_formula_unit": 1.0, "magnetisation_T": 0.021, "site_moments_μB": {"Th1": 0.35, "Th2": 0.44}, "spin_polarisation_at_fermi_level_percent": 100, "whole_band_gap_of_the_insulating_spin_eV": 3.37, "with_spin_orbit": {"sizes_of_spin_moments_μB": {"Th": 0.37}, "net_spin_moment_μB_per_formula_unit": 0.95}, "without_it_on_the_same_k_points": {"sizes_of_spin_moments_μB": {"Th": {"from": 0.34, "to": 0.44}}, "net_spin_moment_μB_per_formula_unit": 0.99}, "list_of_orders": [{"order": "spins opposed in 2/3 of the Th–Th pairs at 9.19 Å", "energy_meV_per_magnetic_atom": -2.2}, {"order": "parallel spins", "energy_meV_per_magnetic_atom": 0}, {"order": "spins opposed in 1/4 of the Th–Th pairs at 9.19 Å", "energy_meV_per_magnetic_atom": 11.1}, {"order": "spins opposed in half of the Th–Th pairs at 9.19 Å", "energy_meV_per_magnetic_atom": 31}]}, "ground_state": {"method": "r²SCAN+rVV10", "program": "dft", "energy_above_hull_meV_per_atom": 170}, "notes_on_the_results": {"notes": ["By their coarse meshes of k-points, the list's energies can be several meV off.", "The crystal's relaxation began in space group Fm-3m with 10 atoms in the primitive cell, and didn't keep that symmetry.", "The magnetic order is undecided, since no other order was obtained on this structure. The values are for the one that reached it.", "This is the lowest state found from five collinear starts. The list's distances and energies, per Th, are from rougher runs with fewer k-points, on the structure to which parallel spins first relaxed. With the two compared states relaxed and with the full k-points, none of them lies lower. The list leaves out the state without moments, which lies at +94.", "Parallel spins gain 10.2 meV per Th by a distortion that changes the crystal's symmetry, to which an opposed start led. Much of that gain may come from another filling of the f orbitals, and not from the atoms' moves. No other order was obtained there, so none is compared with it.", "It is a half-metal, with its gap in the minority spin.", "Spin–orbit coupling takes the ground state's density of states at the Fermi level from 0.55 to 0.42 per eV per atom."]}}